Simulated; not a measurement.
{"material": "P2₁2₁2₁ As₂O₅(101) on I-42d AgAlS₂(110)", "family": "junctions of semiconductors and insulators", "design": {"substrate": "AgAlS2", "film": "As2O5", "fit": 1}, "method": "One abrupt interface between two stoichiometric slabs in vacuum, at 0 K, with the film strained to the substrate. Indices are on the axes of each space group's standard setting. Each crystal was relaxed beforehand in r²SCAN+rVV10 in VASP. The learned potential PET-MAD ranked its faces and endings, and with D3 chose the arrangement, and but for magnetic metals and some other magnets set the film's thinning and inner displacements and each slab's far face, which DFT holds as they are. r²SCAN+rVV10 in our DFT code (PAW, 480 eV, dipole correction) relaxed up to 6 Å on each side of the interface, and the same atoms of each slab alone, for up to three pairs of endings. The values are those of the pair with the highest work of separation less the cost of its two cuts, which is the potential's less what the bare slabs gain in DFT. Band edges are those of the unstrained bulk crystals in HSE06, plus any spin–orbit shift from r²SCAN in VASP, lined up by the atoms' potentials in each slab's middle, and followed to the interface along any field there.", "check_against_measurements": {"summary": "The valence offsets were compared with published measurements on 103 pairs, whatever face was measured, and the conduction offsets on 40, many of them derived from measured gaps. They were 0.91 and 0.93 eV off (root mean square). Half of the valence offsets were within 0.38 eV, but 19 missed by over 1 eV, and the worst by 3.9 eV. Sorted afterwards, those with a face that is said to be made neutral by a partly filled plane, or with a warning of a field, did no better than predicting no change, and those with a gap of over 6 eV were about 1.2 eV off. The work and the dipole are unchecked. About a fifth of the library was added after this comparison: most of its magnets, ordered alloys and semimetals, every crystal of over 24 atoms, and those with Pr, Nd or a noble gas.", "properties": {"valence offset": {"bar": "missed, with a mean error in a change of 0.92 eV, against a bar of 0.35 and 1.76 for predicting no change", "least_change_taken_as_resolved": "0.95 eV"}, "conduction offset": {"bar": "missed, with a mean error in a change of 0.70 eV, against a bar of 0.35 and 1.42 for predicting no change", "least_change_taken_as_resolved": "0.95 eV"}}}, "warnings": ["Only those faces of As₂O₅ that have small cells were tried, so it may have one of lower energy.", "Nothing tests whether the two crystals would react, or whether this interface could be grown. Other faces, endings or oxygen contents can give very different values."], "caution": "Some of these results are doubtful; see the notes after them.", "substrate": {"formula": "AgAlS2", "space_group": "I-42d", "lattice_lengths_A": [5.707, 5.707, 10.278], "face": "(110)", "cells_in_the_ending": 1, "outer_planes_before_relaxing": "AgAlS, S at 0.4 Å, AgAlS at 2.1 Å, S at 2.4 Å", "hse06_gap_eV": 3.19, "r2scan_rvv10_gap_without_spin_orbit_coupling_eV": 2.51, "spin_orbit_coupling_included": true, "bare_ionisation_energy_eV": 6.93, "bare_electron_affinity_eV": 3.73}, "film": {"formula": "As2O5", "space_group": "P2_12_12_1", "lattice_lengths_A": [4.635, 8.477, 8.655], "face": "(101)", "cells_in_the_ending": 1, "outer_planes_before_relaxing": "As, O₃ at 0.6 Å, AsO₄ at 1.2 Å, AsO₂ at 1.5 Å", "note": "The lattice lengths are the unstrained crystal's, and the bare levels the strained film's.", "hse06_gap_eV": 3.79, "r2scan_rvv10_gap_without_spin_orbit_coupling_eV": 2.52, "spin_orbit_coupling_included": true, "bare_ionisation_energy_eV": 8.99, "bare_electron_affinity_eV": 5.2}, "fit": "1 cell of As₂O₅(101) on 2 of AgAlS₂(110), with [010] along [1-10], in 83.0 Å² and 212 atoms; the film is strained by +4.7% and −4.8% in the plane and +0.6% along its normal", "values": {"valence_offset_eV": -2.64, "conduction_offset_eV": -2.04, "work_of_separation_J_per_m2": 1.55, "shortest_distance_across_A": 1.73, "interface_dipole_eV": -0.57, "alignment": "staggered (type II), with the lower conduction edge in As₂O₅ and the higher valence edge in AgAlS₂"}, "standard_errors": {}, "definitions": {"valence_offset_eV": "The film's valence edge less the substrate's.", "conduction_offset_eV": "The film's conduction edge less the substrate's.", "work_of_separation_J_per_m2": "The energy to part the interface into two relaxed slabs, with the film still strained.", "shortest_distance_across_A": "The shortest distance between an atom of the substrate and one of the film.", "interface_dipole_eV": "How far joining raises the film's levels against the substrate's, from where a common vacuum level puts them."}, "search": ["the learned potential PET-MAD, with D3's dispersion, relaxed 32 placings, and has a work of separation of 1.69 J/m² for this one", "AgAlS₂ ends, before relaxing and in one cell of its face, in AgAlS, S at 0.4 Å, AgAlS at 2.1 Å, S at 2.4 Å", "As₂O₅ ends, before relaxing and in one cell of its face, in As, O₃ at 0.6 Å, AsO₄ at 1.2 Å, AsO₂ at 1.5 Å", "As₂O₅ is chiral, and the search may have laid it in either hand"], "other_endings": [], "bonding": "shortest distance across 1.73 Å (O–Al, the film's atom first); contacts within 1.17 times their covalent radii and 0.7 Å of both atoms' shortest: O–Al 4.8 per nm² at 1.73–1.83 Å", "structure": {"cell_A": [[4.985, 6.348, 0.0], [-8.083, 6.348, 0.0], [0.0, 0.0, 53.76]], "symbols": "S Ag Al S S Ag Al S S Ag Al S S Ag Al S S Ag Al S S Ag Al S S Ag Al S S Ag Al S S Ag Al S S Ag Al S S Ag Al S S Ag Al S S Ag Al S S Ag Al S S Ag Al S S Ag Al S S Ag Al S S Ag Al S As O O O O O As O O O O As O As As O As O O O O As O O O O O As As O O O O O As O O O O As O As As O As O O O O As O O O O O As As O O O O O As O O O O As O As As O As O O O O As O O O O O As As O O O O O As O O O O As O As As O As O O O O As O O O O O As As O O O O O As O O O O As O As As O As O O O O As O O O O O As", "substrate_atoms": 72, "positions_from_the_learned_potential_A": [[-3.44, 10.18, 7.43], [-2.85, 12.34, 8.41], [-5.12, 9.35, 8.48], [-5.63, 7.22, 8.1], [1.52, 4.04, 9.82], [-1.02, 3.28, 9.73], [1.73, 6.29, 9.96], [-2.69, 7.07, 10.2], [-5.92, 6.97, 11.81], [-5.58, 9.49, 12.01], [-8.08, 6.35, 12.0], [-3.21, 10.44, 12.13], [-2.45, 7.28, 13.83], [1.72, 6.35, 14.01], [-2.32, 9.52, 14.01], [1.37, 3.83, 14.18], [-3.44, 10.18, 15.85], [0.0, 0.0, 16.02], [2.49, 3.17, 16.02], [-5.72, 7.28, 16.2], [1.59, 4.11, 17.86], [-0.77, 3.17, 18.04], [1.72, 6.35, 18.04], [-2.67, 7.0, 18.22], [-5.9, 6.94, 19.95], [2.42, 3.13, 20.21], [-0.01, 0.05, 20.1], [-3.29, 10.5, 20.12], [-2.66, 7.25, 21.78], [-4.85, 5.99, 22.36], [-0.68, 3.25, 22.19], [1.45, 3.92, 22.44], [-3.53, 10.45, 23.67], [-7.42, 6.43, 23.68], [-5.49, 9.4, 24.27], [-5.29, 7.24, 24.46], [-1.9, 3.83, 7.43], [-1.3, 5.99, 8.41], [-3.57, 3.0, 8.48], [0.91, 7.22, 8.1], [-5.01, 4.04, 9.82], [-2.57, 9.62, 9.73], [-4.81, 6.29, 9.96], [3.84, 7.07, 10.2], [0.61, 6.97, 11.81], [0.96, 9.49, 12.01], [-1.54, 6.35, 12.0], [-1.66, 4.1, 12.13], [-0.9, 0.93, 13.83], [-4.82, 6.35, 14.01], [-0.77, 3.17, 14.01], [-0.18, 10.18, 14.18], [-1.89, 3.83, 15.85], [-1.55, 6.35, 16.02], [0.94, 9.52, 16.02], [0.82, 7.28, 16.2], [-4.94, 4.11, 17.86], [-2.32, 9.52, 18.04], [-4.82, 6.35, 18.04], [3.87, 7.0, 18.22], [0.62, 6.99, 19.88], [-3.91, 3.16, 19.98], [-1.54, 6.36, 20.07], [-1.59, 4.11, 20.27], [-0.94, 1.01, 21.93], [1.63, 6.47, 22.31], [-2.5, 9.48, 21.97], [-0.23, 9.81, 22.15], [-1.88, 4.15, 23.83], [-0.91, 6.4, 23.56], [-1.96, 3.61, 26.01], [0.5, 8.42, 23.56], [-2.51, 3.91, 46.33], [-0.91, 3.19, 45.89], [-1.18, 7.69, 45.75], [4.18, 6.24, 45.78], [0.18, 5.4, 45.15], [-3.56, 2.9, 45.28], [0.41, 3.66, 44.82], [-2.55, 5.27, 45.19], [1.03, 1.97, 44.94], [-2.46, 10.07, 44.93], [-3.47, 9.04, 44.85], [-1.24, 6.39, 44.82], [2.15, 4.15, 44.76], [-0.0, 0.58, 44.58], [-4.74, 9.72, 43.8], [-6.85, 6.01, 43.76], [-3.93, 3.1, 43.62], [-1.16, 1.31, 43.46], [-0.03, 3.74, 43.17], [-3.86, 10.9, 43.0], [0.41, 7.93, 43.25], [-1.98, 10.61, 43.21], [-1.59, 6.42, 43.12], [-5.09, 4.32, 43.39], [-5.39, 8.58, 42.76], [-2.54, 3.48, 42.75], [-2.03, 8.91, 42.62], [-0.95, 2.54, 42.18], [-0.9, 7.67, 41.97], [0.52, 1.74, 41.49], [0.32, 6.31, 41.42], [-2.08, 11.11, 41.48], [1.8, 4.1, 41.06], [2.97, 7.87, 41.14], [-5.95, 8.63, 40.95], [-0.99, 3.83, 40.88], [-5.32, 6.89, 40.93], [-0.01, 8.78, 40.87], [-2.17, 7.12, 40.77], [0.34, 4.87, 40.59], [-4.22, 9.14, 40.5], [-6.21, 5.58, 40.32], [-3.02, 8.21, 39.75], [-5.0, 4.64, 39.58], [-2.14, 1.72, 39.46], [-7.45, 6.13, 39.27], [1.75, 2.27, 39.19], [-1.94, 9.39, 39.18], [2.15, 6.54, 39.16], [-0.1, 9.16, 39.1], [0.14, 5.0, 38.91], [-3.25, 2.92, 38.94], [-3.6, 7.15, 38.59], [-0.73, 2.07, 38.64], [-0.25, 7.49, 38.52], [0.86, 1.17, 38.1], [0.91, 6.26, 37.84], [-5.77, 6.69, 37.36], [2.15, 4.87, 37.37], [-0.37, 9.75, 37.38], [-4.48, 9.05, 36.96], [4.79, 6.5, 37.03], [-4.15, 7.22, 36.83], [0.79, 2.46, 36.8], [-3.5, 5.47, 36.8], [1.81, 7.35, 36.75], [-0.34, 5.72, 36.64], [2.14, 3.45, 36.49], [-2.42, 7.73, 36.4], [-4.41, 4.16, 36.21], [-1.22, 6.79, 35.64], [-3.2, 3.22, 35.47], [-0.34, 0.3, 35.35], [-5.64, 4.71, 35.16], [-4.53, 7.2, 35.08], [-0.14, 7.97, 35.07], [3.95, 5.13, 35.05], [1.7, 7.75, 34.99], [1.94, 3.59, 34.8], [-1.45, 1.51, 34.84], [-1.8, 5.74, 34.48], [-7.01, 7.0, 34.53], [1.55, 6.07, 34.41], [-5.42, 6.1, 33.99], [2.71, 4.85, 33.73], [-3.97, 5.28, 33.25], [-4.13, 9.81, 33.26], [1.43, 8.34, 33.27], [-2.68, 7.63, 32.86], [-1.49, 11.43, 32.93], [-2.35, 5.81, 32.72], [-5.5, 7.4, 32.69], [-1.7, 4.06, 32.69], [3.62, 5.94, 32.64], [1.46, 4.3, 32.53], [-4.14, 8.39, 32.38], [-0.61, 6.32, 32.29], [-2.6, 2.75, 32.1], [0.58, 5.38, 31.54], [-1.4, 1.81, 31.36], [-1.69, 11.57, 31.27], [-3.84, 3.3, 31.05], [-2.74, 5.81, 30.95], [1.65, 6.57, 30.93], [-2.42, 10.04, 31.0], [3.49, 6.38, 30.91], [-4.43, 8.51, 30.68], [-7.74, 6.48, 30.78], [-0.0, 4.36, 30.33], [-5.26, 5.5, 30.43], [3.28, 4.7, 30.31], [-3.63, 4.68, 29.9], [-3.68, 9.8, 29.69], [-2.18, 3.93, 29.09], [-2.45, 8.54, 29.02], [3.32, 6.99, 29.08], [-0.92, 6.36, 28.84], [0.28, 9.97, 28.8], [-0.55, 4.54, 28.58], [-3.73, 5.99, 28.6], [0.12, 2.78, 28.45], [-2.7, 11.04, 28.77], [-4.89, 9.37, 28.33], [-2.41, 7.02, 28.32], [1.23, 5.08, 28.17], [-0.8, 1.46, 27.9], [2.36, 4.16, 27.33], [-7.61, 6.83, 27.18], [0.07, 10.19, 27.15], [-1.8, 1.96, 26.63], [-0.92, 4.65, 26.89], [3.53, 5.36, 26.86], [-0.58, 8.69, 26.68], [-2.79, 11.39, 27.12], [-2.62, 7.14, 26.62], [-6.03, 5.08, 26.69], [1.88, 3.53, 25.86], [-3.61, 4.19, 26.21], [-3.04, 9.78, 26.46], [-2.07, 8.51, 25.6]], "relaxed_positions_A": [[-3.44, 10.18, 7.43], [-2.85, 12.34, 8.41], [-5.12, 9.35, 8.48], [-5.63, 7.22, 8.1], [1.52, 4.04, 9.82], [-1.02, 3.28, 9.73], [1.73, 6.29, 9.96], [-2.69, 7.07, 10.2], [-5.92, 6.97, 11.81], [-5.58, 9.49, 12.01], [-8.08, 6.35, 12.0], [-3.21, 10.44, 12.13], [-2.45, 7.28, 13.83], [1.72, 6.35, 14.01], [-2.32, 9.52, 14.01], [1.37, 3.83, 14.18], [-3.44, 10.18, 15.85], [0.0, 0.0, 16.02], [2.49, 3.17, 16.02], [-5.72, 7.28, 16.2], [1.59, 4.11, 17.86], [-0.77, 3.17, 18.04], [1.72, 6.35, 18.04], [-2.67, 7.0, 18.22], [-5.93, 6.95, 19.95], [2.4, 3.15, 20.15], [-0.03, 0.04, 20.1], [-3.3, 10.49, 20.14], [-2.65, 7.22, 21.78], [-4.98, 6.17, 22.22], [-0.68, 3.22, 22.15], [1.44, 3.94, 22.41], [-3.53, 10.3, 23.7], [-7.47, 6.18, 23.89], [-5.58, 9.38, 24.22], [-5.37, 7.21, 24.46], [-1.9, 3.83, 7.43], [-1.3, 5.99, 8.41], [-3.57, 3.0, 8.48], [0.91, 7.22, 8.1], [-5.01, 4.04, 9.82], [-2.57, 9.62, 9.73], [-4.81, 6.29, 9.96], [3.84, 7.07, 10.2], [0.61, 6.97, 11.81], [0.96, 9.49, 12.01], [-1.54, 6.35, 12.0], [-1.66, 4.1, 12.13], [-0.9, 0.93, 13.83], [-4.82, 6.35, 14.01], [-0.77, 3.17, 14.01], [-0.18, 10.18, 14.18], [-1.89, 3.83, 15.85], [-1.55, 6.35, 16.02], [0.94, 9.52, 16.02], [0.82, 7.28, 16.2], [-4.94, 4.11, 17.86], [-2.32, 9.52, 18.04], [-4.82, 6.35, 18.04], [3.87, 7.0, 18.22], [0.61, 6.96, 19.9], [-4.0, 3.15, 20.01], [-1.56, 6.32, 20.05], [-1.63, 4.07, 20.27], [-0.86, 0.97, 22.01], [1.68, 6.54, 22.25], [-2.46, 9.44, 21.92], [-0.23, 9.87, 22.23], [-1.85, 4.15, 23.81], [-0.86, 6.38, 23.53], [-1.95, 3.61, 25.96], [0.47, 8.44, 23.63], [-2.49, 3.93, 46.3], [-0.89, 3.22, 45.86], [-1.17, 7.72, 45.72], [4.2, 6.26, 45.75], [0.2, 5.43, 45.12], [-3.54, 2.92, 45.25], [0.43, 3.69, 44.79], [-2.53, 5.3, 45.16], [1.05, 2.0, 44.91], [-2.44, 10.09, 44.9], [-3.45, 9.06, 44.82], [-1.23, 6.41, 44.79], [2.16, 4.18, 44.73], [0.01, 0.61, 44.55], [-4.73, 9.75, 43.77], [-6.83, 6.03, 43.73], [-3.91, 3.12, 43.59], [-1.14, 1.33, 43.43], [-0.02, 3.77, 43.14], [-3.84, 10.92, 42.97], [0.43, 7.96, 43.22], [-1.97, 10.63, 43.18], [-1.57, 6.45, 43.09], [-5.08, 4.35, 43.36], [-5.38, 8.6, 42.73], [-2.52, 3.51, 42.72], [-2.02, 8.94, 42.59], [-0.94, 2.56, 42.15], [-0.88, 7.7, 41.94], [0.54, 1.76, 41.46], [0.34, 6.34, 41.39], [-2.06, 11.14, 41.45], [1.82, 4.12, 41.03], [2.99, 7.89, 41.11], [-5.94, 8.65, 40.92], [-0.97, 3.86, 40.85], [-5.3, 6.92, 40.9], [0.01, 8.81, 40.84], [-2.16, 7.15, 40.74], [0.36, 4.9, 40.57], [-4.2, 9.17, 40.47], [-6.19, 5.6, 40.29], [-3.01, 8.24, 39.72], [-4.99, 4.67, 39.55], [-2.13, 1.75, 39.43], [-7.43, 6.15, 39.24], [1.76, 2.3, 39.16], [-1.93, 9.41, 39.15], [2.17, 6.57, 39.13], [-0.08, 9.19, 39.07], [0.16, 5.03, 38.88], [-3.23, 2.95, 38.91], [-3.59, 7.18, 38.56], [-0.71, 2.1, 38.61], [-0.23, 7.51, 38.49], [0.88, 1.19, 38.07], [0.93, 6.29, 37.81], [-5.75, 6.72, 37.33], [2.17, 4.9, 37.34], [-0.35, 9.78, 37.35], [-4.46, 9.07, 36.93], [4.81, 6.52, 37.0], [-4.14, 7.25, 36.8], [0.8, 2.49, 36.77], [-3.48, 5.5, 36.77], [1.83, 7.38, 36.72], [-0.33, 5.75, 36.61], [2.16, 3.48, 36.46], [-2.4, 7.76, 36.37], [-4.39, 4.19, 36.18], [-1.21, 6.82, 35.61], [-3.18, 3.25, 35.44], [-0.33, 0.33, 35.32], [-5.63, 4.74, 35.13], [-4.52, 7.23, 35.05], [-0.13, 8.0, 35.04], [3.97, 5.15, 35.02], [1.72, 7.78, 34.96], [1.96, 3.62, 34.77], [-1.43, 1.53, 34.81], [-1.78, 5.76, 34.45], [-6.99, 7.03, 34.5], [1.57, 6.1, 34.38], [-5.4, 6.13, 33.97], [2.73, 4.87, 33.7], [-3.95, 5.3, 33.22], [-4.11, 9.83, 33.23], [1.45, 8.37, 33.24], [-2.66, 7.66, 32.83], [-1.47, 11.46, 32.9], [-2.33, 5.84, 32.7], [-5.48, 7.42, 32.66], [-1.68, 4.08, 32.66], [3.63, 5.96, 32.61], [1.47, 4.33, 32.5], [-4.12, 8.41, 32.35], [-0.6, 6.34, 32.26], [-2.59, 2.77, 32.07], [0.6, 5.41, 31.51], [-1.38, 1.84, 31.33], [-1.69, 11.58, 31.23], [-3.83, 3.33, 31.05], [-2.74, 5.83, 30.94], [1.66, 6.61, 30.92], [-2.42, 10.06, 30.98], [3.5, 6.4, 30.86], [-4.42, 8.55, 30.67], [-7.72, 6.51, 30.76], [0.02, 4.38, 30.32], [-5.25, 5.53, 30.42], [3.29, 4.72, 30.3], [-3.62, 4.7, 29.87], [-3.67, 9.82, 29.64], [-2.16, 3.93, 29.12], [-2.45, 8.54, 29.03], [3.33, 7.0, 29.08], [-0.91, 6.37, 28.83], [0.3, 9.98, 28.81], [-0.54, 4.55, 28.56], [-3.72, 6.02, 28.61], [0.12, 2.78, 28.48], [-2.72, 11.06, 28.74], [-4.9, 9.39, 28.33], [-2.39, 7.03, 28.3], [1.23, 5.08, 28.16], [-0.79, 1.48, 27.89], [2.37, 4.18, 27.3], [-7.6, 6.86, 27.21], [0.08, 10.19, 27.14], [-1.81, 1.96, 26.64], [-0.92, 4.64, 26.89], [3.53, 5.39, 26.85], [-0.57, 8.7, 26.68], [-2.77, 11.42, 27.06], [-2.61, 7.15, 26.61], [-5.98, 5.12, 26.74], [1.86, 3.52, 25.86], [-3.58, 4.2, 26.25], [-2.98, 9.78, 26.47], [-2.05, 8.51, 25.55]], "largest_force_eV_per_A": 0.143}, "notes_on_the_results": {"known_limit": "An outer plane is only partly filled on As₂O₅(101) (which keeps As of a plane of As₂). Such a face's bare levels may be far from a real surface's, and so may the line-up where the crystals hardly bond. The comparison with measurements didn't count these among its partly filled polar planes. The crystals have begun to react or mix, which the values include, where atoms have lost at least half of their shortest bonds to their own crystal and are bonded to the other: 1 Al of AgAlS₂ (from S to O). Our DFT code often warns that a k-mesh, which is shifted off Γ, lacks the crystal's symmetry. For 107 bulk crystals with that warning, the HSE06 gaps were within 0.1 eV of VASP's. Its effect on the slabs is untested.", "warnings": ["The joined cell has rearranged, moving an atom of Al in AgAlS₂ by 2.8 Å, and another search could end elsewhere.", "In the joined cell, through much of the slab of As₂O₅, some distances between neighbours have changed by about 0.4 Å beyond any strain, so it may no longer have the structure that is named."]}, "run_times": ["structure search with the learned potential PET-MAD and D3 (212 atoms): 1,288 s on 16 vCPUs (AMD EPYC).", "r²SCAN+rVV10 potentials and edges of a bulk crystal in our DFT code, 2 runs (8 to 28 atoms): 5 to 23 s each on 16 vCPUs (AMD EPYC, Intel Xeon).", "HSE06 band edges of a bulk crystal in our DFT code (8 atoms): 9 s on 16 vCPUs (AMD EPYC).", "HSE06 band edges of a bulk crystal in our DFT code (28 atoms): 14 s on 60 vCPUs (AMD EPYC).", "r²SCAN+rVV10 relaxation of a slab in our DFT code, 3 runs (72 to 212 atoms): 37 to 790 s each on 16 vCPUs (AMD EPYC).", "r²SCAN+rVV10 single point of a slab in our DFT code, 3 runs (72 to 212 atoms): 31 to 280 s each on 16 vCPUs (AMD EPYC, Intel Xeon)."]}